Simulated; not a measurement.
{"formula": "Mn3PdP2", "space_group": "Pmc2_1", "property": "plasma frequency and Fermi velocity", "method": {"name": "r²SCAN", "program": "The DFT code and BoltzTraP2 26.3.1", "known_error": "In our tests on 28 metals, its plasma frequencies missed the measured ones by 13% in the median and were mostly too high, most of all in the magnets Fe and FeSn, at 1.7 and 2.6 times the measured."}, "notes": ["BoltzTraP2 interpolated the bands from 525 irreducible k-points. The sums over the Fermi surface are at 300 K, without spin–orbit coupling. The plasma frequency is Drude's, unscreened. All electrons are taken to have one mean free path λ, which isn't calculated. Correlations that make electrons heavier are left out.", "These are the figures of the magnetic order that is given, and can change much with that order.", "The remaining notes are on the crystal's structure and ground state.", "r²SCAN can give a metal moments that are too large, or that the real one lacks, and can choose the wrong order.", "r²SCAN's large moments on Mn made several metals' volumes over 5% too large in our tests."], "structure": {"cell": {"a": 3.696, "b": 7.288, "c": 6.305}, "sites": [["Mn", "2a", 0, 0.0856, 0], ["Mn", "2a", 0, 0.3171, 0.3941], ["Mn", "2b", 0.5, 0.426, 0.0603], ["Pd", "2b", 0.5, 0.174, 0.6799], ["P", "2a", 0, 0.3854, 0.7756], ["P", "2b", 0.5, 0.142, 0.2819]], "relaxed_in": "r²SCAN", "starting_structure": "a guess, made by putting other elements into another crystal's structure, and relaxing or resizing it with learned potentials"}, "values": {"plasma_frequency_eV": 1.71, "rms_fermi_velocity_1e5_m_per_s": 4.05, "resistivity_times_mean_free_path_1e-16_ohm_m2": 69.3, "lowest_plasma_frequency_eV": 0.67, "highest_plasma_frequency_eV": 2.19, "resistivity_times_mean_free_path_along_best_axis_1e-16_ohm_m2": 42.6, "resistivity_times_mean_free_path_along_worst_axis_1e-16_ohm_m2": 438, "spin_polarisation_of_current_percent": 77}, "ground_state": {"method": "r²SCAN", "program": "dft", "energy_above_hull_meV_per_atom": 0, "magnetic_order": "ferrimagnetic"}, "notes_on_the_results": {"notes": ["The plasma frequency is 2.19 eV along a, 1.88 along c and 0.67 along b, with a root mean square of 1.71.", "The resistivity times λ is 42.6 × 10⁻¹⁶ Ω m² along a, 57.1 along c and 438 along b, with a harmonic mean of 69.3.", "The mean plasma frequency is 1.61 eV for the majority spin and 0.58 eV for the minority spin, which add in squares. In these sums the two spins have 0.08 and 0.02 states per eV and atom, with root-mean-square velocities of 4.19 and 3.32 × 10⁵ m/s. With one relaxation time, the current's spin polarisation is 77%, in favour of the majority spin."]}, "run_times": {"this_property": ["r²SCAN single point with band energies, 6 runs (12 atoms, 588 k-points, spin-polarised): from 28 s (bands at 263 k-points) to 68 s (bands at 320 k-points) on 16 vCPUs, summing to 4.7 min.", "BoltzTraP2, band interpolation and Boltzmann transport, 3 runs (12 atoms): from 4 s (10 bands, 90 irreducible k-points) to 4 s (10 bands, 525 irreducible k-points) on 4 vCPUs (Intel Xeon), summing to 12 s.", "Together these used 77 vCPU-minutes."]}}